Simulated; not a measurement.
{"reaction": "Rh(acac)(cod) + BCl3 → Rh(cod)Cl + BCl2OC(CH3)(CHC(CH3)(O))", "what": "Exchange of ligands in the gas: acac on Rh changes places with Cl on the B of BCl3.", "abbreviations": {"acac": "acetylacetonate, C5H7O2", "cod": "1,5-cyclooctadiene, C8H12"}, "about": "One reaction of two uncharged molecules in the gas. The first is a precursor for atomic layer or chemical vapour deposition, a fragment of one or the product of its earlier exchanges, and the other a co-reactant, etchant, by-product or radical that it may meet. Such reactions run where doses overlap, and are only analogues of those on a surface. The reaction was listed by rule, so the same pair may react faster in another way, and its molecules may never have been made. Each is taken as a monomer, though some, such as BH3 and many of Al's, dimerise. Formulas show which atoms are joined, and no multiple bonds.", "method": {"program": "PySCF 2.15.1, in Gaussian basis sets with density fitting. Elements beyond Kr have scalar-relativistic core potentials, and lighter ones no relativity.", "search": "The learned potential OrbMol-v2 searched each molecule's shapes, conformers and spins. It sought the path from random guesses with the bonds half made, and by drawing the free molecules together, and followed each saddle down on both sides. Isomers of one complex are taken to interconvert freely.", "structures": "The lowest few forms of each molecule and the lowest path's saddles were relaxed in ωB97X-D3(BJ), in def2-TZVP with def2-SVP on C and H. So were that path's intermediates, and the reactants' complex and the deepest one where the potential binds them by over 34 kJ/mol, in one whole spin. That functional also gave the harmonic vibrations (by finite differences), the dipoles, the Mayer bond orders and the Hirshfeld charges, whose free atoms are spherical, spin-restricted Hartree–Fock ones.", "energies": "Single points on those structures in def2-TZVPD, with no counterpoise correction. ωB97M-V is the main method, and each molecule has the spin that is lowest in it. Open shells are unrestricted, and so is a singlet saddle, pair's complex or molecule with a partly filled d shell, where ωB97X-D3(BJ) finds that lower. Those states were tested for stability only in that functional, from which the others start. The d⁰ molecules of Cr, Ru and Os were tested too, unless a doubt says otherwise, but are taken as open shells only where all four functionals prefer that by 8 kJ/mol or more, since exact exchange favours it. Other singlet molecules are restricted and untested. r²SCAN has no exact exchange, and usually puts barriers too low. Spin–orbit coupling is left out, but for the levels of free O, OH and halogen atoms, which are from separate first-order PBE0 runs in our DFT code.", "thermal_terms": "Ideal gases at 1 bar, of rigid rotors with unscaled harmonic vibrations, each in one conformer. The entropy of modes under about 100 cm⁻¹ is damped by Grimme's formula. All the methods share these terms.", "rates": "Transition-state theory from the free reactants over each saddle, with Eckart's tunnelling. That is in series with their meeting, as hard spheres 5 Å across, and with the products' parting, by detailed balance with such a meeting (or for a single product, with its falling apart at kT/h). They're forward rates, in the limit of high pressure, with any complex in a steady state. An error of 10 kJ/mol changes one eightfold at 300 °C. The shared entropies' error can be tenfold too, and isn't in the spread."}, "known_errors": ["Against measurements on small molecules, ωB97M-V missed three of our five marks. Its reaction enthalpies are off by 7 kJ/mol on average (8%) in 27 cases with no transition metal, which passed, and by 20 (24%) in 14 with one, which missed. Its 16 rates of abstraction are off threefold on average, which passed. Its 12 other rates are off twentyfold, and their changes between like cases by 106%, which missed. The worst are its only two of transition metals: Ti(NMe2)4 with NH3 is ten million times too slow, for no known reason, and Fe(CO)4 with H2, which changes spin, 20,000 times too fast. Its 20 activation energies are off by 7 kJ/mol (42%), which missed. In that order CCSD(T), which lacks that Ti case, is off by 6%, 16%, elevenfold, eightfold and 21%. Four more cases have no calculated rate. Nearly all the rates are of silanes and germanes, and none is of Mo, W, Ru, Rh or Ir, nor of an exchange between centres, a silylation, an addition to an oxo or a transfer of O.", "In 47 random cases with a rate, most of them small, a separate search from other random starts gave one over ten times higher in 1 (2%), by 300,000 times, and over ten times lower in 2.", "DFT refines only the potential's lowest saddle for a stage, unless that fails. "], "molecules": {"Rh(acac)(cod)": {"spin": "singlet", "reacting_bonds": ["Rh–O 2.05 Å, order 0.35; summed over that group's 2 donor atoms, 0.70"], "charges_e": ["Rh +0.34"], "dipole_D": 0.47, "symmetry_number": 2}, "BCl3": {"spin": "singlet", "reacting_bonds": ["B–Cl 1.74 Å, order 1.33"], "charges_e": ["B +0.16"], "dipole_D": 0.0, "symmetry_number": 6}, "Rh(cod)Cl": {"spin": "singlet", "reacting_bonds": ["Rh–Cl 2.27 Å, order 0.83"], "charges_e": ["Rh +0.36"], "dipole_D": 5.62, "symmetry_number": 1}, "BCl2OC(CH3)(CHC(CH3)(O))": {"spin": "singlet", "reacting_bonds": ["B–O 1.50 Å, order 0.91; summed over that group's 2 donor atoms, 1.82"], "charges_e": ["B +0.14"], "dipole_D": 7.62, "symmetry_number": 1}}, "reaction_enthalpy_at_298_K_kJ_mol": {"ωB97M-V": -45.0, "PW6B95-D3(BJ)": -48.7, "PBE0-D3(BJ)": -50.4, "r²SCAN-D4": -37.6, "range": "12.8 kJ/mol, 28% of their mean size", "signs": "agree"}, "of_which_zero_point_kJ_mol": 2.9, "reaction_entropy_at_298_K_J_mol_K": 18.5, "ωB97M-V_reaction_free_energy_at_1_bar_kJ_mol": {"100 °C": -52.0, "200 °C": -54.0, "300 °C": -56.1, "400 °C": -58.1}, "paths": [{"whole_spin": "singlet", "tries": 208, "path": "The lowest found. A lower one may exist.", "stages": [{"saddle_between": "the reactants' complex and an intermediate with both the old and the new bonds, by descents on the potential, whose saddle is like this one", "imaginary_mode_cm-1": "208i", "enthalpy_over_the_free_reactants_at_298_K_kJ_mol": {"ωB97M-V": -15.5, "PW6B95-D3(BJ)": -7.9, "PBE0-D3(BJ)": -7.8, "r²SCAN-D4": -6.2, "range": "9.3 kJ/mol, 99% of their mean size", "signs": "agree"}, "of_which_zero_point_kJ_mol": 0.8, "entropy_at_298_K_J_mol_K": -174.5, "parting": ["Rh–O 2.08 Å, order 0.33; summed over that group's 2 donor atoms, 0.59", "B–Cl 1.76 Å, order 1.23"], "forming": ["Rh–Cl 3.18 Å, order 0.08", "B–O 2.27 Å, order 0.17"], "charge_on_the_first_reactants_atoms_e": 0.08, "structure_Å": "Rh 0.00 0.00 0.00; C 0.48 0.71 -4.19; H 0.03 0.29 -5.10; H 1.58 0.75 -4.32; H 0.13 1.74 -4.06; C 0.14 -0.08 -2.95; O 0.82 0.25 -1.90; C -0.82 -1.07 -3.01; H -1.25 -1.30 -3.98; C -1.21 -1.91 -1.92; C -1.99 -3.17 -2.23; H -2.71 -3.37 -1.42; H -2.50 -3.12 -3.20; H -1.27 -4.01 -2.26; O -0.96 -1.70 -0.70; C 1.27 1.44 0.88; H 2.18 1.46 0.27; C 0.13 2.06 0.33; H 0.26 2.51 -0.66; C -1.07 2.55 1.10; H -0.85 3.51 1.60; H -1.87 2.75 0.38; C -1.57 1.51 2.12; H -1.08 1.65 3.10; H -2.64 1.65 2.31; C -1.33 0.09 1.63; H -2.22 -0.46 1.31; C -0.20 -0.68 1.96; H -0.30 -1.77 1.89; C 0.97 -0.19 2.80; H 1.78 -0.92 2.68; H 0.70 -0.20 3.87; C 1.47 1.20 2.37; H 2.54 1.28 2.60; H 0.97 1.99 2.95; Cl 2.77 -1.69 -3.31; B 2.91 -0.63 -1.91; Cl 2.84 -1.39 -0.32; Cl 3.74 0.90 -2.09"}, {"imaginary_mode_cm-1": "77i", "enthalpy_over_the_free_reactants_at_298_K_kJ_mol": {"ωB97M-V": -46.0, "PW6B95-D3(BJ)": -38.2, "PBE0-D3(BJ)": -35.7, "r²SCAN-D4": -30.9, "range": "15.1 kJ/mol, 40% of their mean size", "signs": "agree"}, "of_which_zero_point_kJ_mol": 2.8, "entropy_at_298_K_J_mol_K": -179.9, "parting": ["Rh–O 2.12 Å, order 0.26", "B–Cl 2.63 Å, order 0.25"], "forming": ["Rh–Cl 2.37 Å, order 0.62", "B–O 1.37 Å, order 1.29"], "charge_on_the_first_reactants_atoms_e": 0.3, "structure_Å": "Rh 0.00 0.00 0.00; C -4.18 -0.75 4.08; H -4.22 -1.65 4.71; H -4.04 0.14 4.71; H -5.13 -0.63 3.54; C -3.07 -0.84 3.07; O -3.01 0.19 2.19; C -2.23 -1.89 2.97; H -2.29 -2.67 3.73; C -1.15 -1.97 1.98; C 0.12 -2.65 2.37; H 0.69 -1.93 2.99; H -0.07 -3.55 2.98; H 0.72 -2.89 1.48; O -1.29 -1.45 0.86; C 0.49 -1.26 -1.60; H 0.24 -2.28 -1.27; C -0.59 -0.44 -1.97; H -1.60 -0.87 -1.89; C -0.46 0.76 -2.90; H 0.37 0.59 -3.61; H -1.37 0.84 -3.52; C -0.26 2.06 -2.11; H 0.25 2.83 -2.73; H -1.24 2.48 -1.85; C 0.50 1.85 -0.82; H 0.29 2.59 -0.04; C 1.67 1.08 -0.67; H 2.27 1.28 0.23; C 2.39 0.40 -1.83; H 2.23 0.98 -2.75; H 3.47 0.43 -1.64; C 1.93 -1.05 -2.01; H 2.10 -1.40 -3.05; H 2.55 -1.71 -1.37; Cl -2.63 2.55 1.03; B -2.50 1.45 2.40; Cl 0.07 0.90 2.19; Cl -2.33 2.12 4.03"}], "lowest_complexes_found": [{"what": "the products' complex", "enthalpy_over_the_free_reactants_at_298_K_kJ_mol": {"ωB97M-V": -150.2, "PW6B95-D3(BJ)": -146.8, "PBE0-D3(BJ)": -145.8, "r²SCAN-D4": -135.4, "range": "14.8 kJ/mol, 10% of their mean size", "signs": "agree"}, "entropy_at_298_K_J_mol_K": -178.5, "parting": ["Rh–O 3.09 Å, order 0.00", "B–Cl 3.64 Å, order 0.00"], "forming": ["Rh–Cl 2.35 Å, order 0.72", "B–O 1.47 Å, order 0.98; summed over that group's 2 donor atoms, 1.93"], "other_bonds_between_the_two": ["Rh–Cl 2.49 Å, order 0.41"], "charge_on_the_first_reactants_atoms_e": 0.45}, {"what": "an intermediate with both the old and the new bonds", "enthalpy_over_the_free_reactants_at_298_K_kJ_mol": {"ωB97M-V": -66.9, "PW6B95-D3(BJ)": -56.8, "PBE0-D3(BJ)": -58.5, "r²SCAN-D4": -50.5, "range": "16.4 kJ/mol, 28% of their mean size", "signs": "agree"}, "entropy_at_298_K_J_mol_K": -175.4, "parting": ["Rh–O 2.11 Å, order 0.26; summed over that group's 2 donor atoms, 0.31", "B–Cl 1.92 Å, order 0.88"], "forming": ["Rh–Cl 2.54 Å, order 0.44", "B–O 1.47 Å, order 0.83"], "charge_on_the_first_reactants_atoms_e": 0.34}]}], "rates": {"°C": [100, 200, 300, 400], "log10_rate_constant_cm3_per_molecule_and_s": {"ωB97M-V": [-13.5, -13.9, -14.1, -14.3], "PW6B95-D3(BJ)": [-14.6, -14.7, -14.8, -14.9], "PBE0-D3(BJ)": [-14.6, -14.7, -14.8, -14.9], "r²SCAN-D4": [-14.8, -14.9, -15.0, -15.0], "range": [1.3, 1.0, 0.9, 0.7]}, "ωB97M-V_log10_chance_per_collision": [-3.9, -4.3, -4.6, -4.8], "ωB97M-V_limited_at_300_°C_by": "a saddle", "ωB97M-V_tunnelling_factor_at_the_highest_saddle": [1.0, 1.0, 1.0, 1.0]}, "doubts": ["Some of these results are doubtful; see the notes after them."], "notes_on_the_results": {"doubts": ["Its highest saddle lies below the free reactants in electronic energy, where transition-state theory overstates the rate. No barrier was sought on the way into the complex before it."]}, "run_times": ["search over shapes, conformers and spins, with the learned potential OrbMol-v2 (35 atoms): 163 s on 16 vCPUs (AMD EPYC).", "ωB97X-D3(BJ) relaxations and vibrations, and single points in four functionals, in PySCF (35 atoms): 6,096 s on 16 vCPUs (AMD EPYC).", "search over shapes, conformers and spins, with the learned potential OrbMol-v2, 3 runs (4 to 22 atoms): 11 to 70 s each on 4 vCPUs (AMD EPYC, Intel Xeon).", "ωB97X-D3(BJ) relaxations and vibrations, and single points in four functionals, in PySCF (4 atoms): 66 s on 4 vCPUs (AMD EPYC).", "ωB97X-D3(BJ) relaxations and vibrations, and single points in four functionals, in PySCF, 2 runs (17 to 22 atoms): 1,466 to 3,801 s each on 8 vCPUs (AMD EPYC).", "search for a reaction's path, with the learned potential OrbMol-v2, 2 runs (39 atoms): 2,640 to 2,932 s each on 16 vCPUs (AMD EPYC).", "ωB97X-D3(BJ) saddle search and vibrations, and single points in four functionals, in PySCF, 2 runs (39 atoms): 9,747 to 9,865 s each on 32 vCPUs (AMD EPYC, Intel Xeon).", "ωB97X-D3(BJ) relaxation of a complex, its vibrations, and single points in four functionals, in PySCF, 2 runs (39 atoms): 11,469 to 13,569 s each on 32 vCPUs (AMD EPYC, Intel Xeon)."]}